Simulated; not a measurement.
{"formula": "Sr3Sc2Si3O12", "space_group": "Ia-3d", "property": "orbital make-up of the electronic states", "method": {"name": "r²SCAN, with Löwdin's projections of the states", "program": "our DFT code", "known_error": "In our tests on 61 crystals, our DFT code and VASP agreed within 0.05 eV on a centre and 1 point on a share nine times in ten, but another choice of orbitals often changes a share by 10 to 60% of itself, and typically moves a centre by 0.1 eV, or by 0.3 for an early metal's d and 0.7 for a metal's p."}, "notes": ["Our DFT code projects the states on free atoms' orbitals, made orthogonal by Löwdin's method, and our own script averages over energy, so counts and shares are approximate.", "A shell's centre is the mean energy of the middle 80% of its filled states, over all its element's atoms, and its marks are the means around their 10% and 90% points. Its count includes its share of the bonds, so a formally empty shell has one too.", "What a shell has below the lowest energy that is counted, as in the 2s bands of N, O and F, is left out, so its count can be short.", "Energies are from the valence-band top, and states are counted down to −12 eV. A shell may have gaps between its marks, so its centre is a mean and needn't be a level. Weight in a distant band can pull a mark far out, and the centre too.", "The shares of the highest filled and the lowest empty state are means over any states that are degenerate with them. Those within 0.3 eV can differ, since a flatter band nearby can outweigh that state.", "The rest of the states lies in shells that aren't named, such as most elements' outer s, or in no orbital, as between the atoms. Most metals' empty p shells aren't projected on, so their neighbours' counts and shares take in part of that weight.", "The empty d shell of Sr is projected on for the shares, and not for the counts.", "The d shells of Sr and Sc are wide enough to take in part of the neighbours' states, so their weight in the filled states can be too high.", "The remaining notes are on the crystal's structure and ground state.", "The gap in r²SCAN is typically 20 to 30% too narrow, by our tests."], "values": {"filled_shells": {"Sc 3d": {"electrons_per_atom": 1.2, "centre_eV": -2.54, "lower_mark_eV": -4.7, "upper_mark_eV": -0.7}, "Si 3p": {"electrons_per_atom": 0.9, "centre_eV": -3.64, "lower_mark_eV": -4.2, "upper_mark_eV": -2.1}, "O 2p": {"electrons_per_atom": 5.2, "centre_eV": -1.95, "lower_mark_eV": -4.4, "upper_mark_eV": -0.3}}, "shares_within_0.3_eV_of_the_valence_band_top_percent": {"O 2p": 95, "Sr 4d": 2, "Sc 3d": 1, "the rest": 2}, "shares_within_0.3_eV_of_the_conduction_band_bottom_percent": {"Sc 3d": 40, "Sr 4d": 30, "O 2p": 8, "the rest": 21}, "shares_of_the_highest_filled_state_percent": {"O 2p": 97, "Sr 4d": 1, "the rest": 2}, "shares_of_the_lowest_empty_state_percent": {"Sc 3d": 36, "Sr 4d": 31, "O 2p": 7, "the rest": 26}}, "structure": {"cell": {"a": 12.548}, "sites": [["Sr", "24c", 0.125, 0, 0.25], ["Sc", "16a", 0, 0, 0], ["Si", "24d", 0.375, 0, 0.25], ["O", "96h", 0.0437, 0.0454, 0.6569]], "relaxed_in": "r²SCAN", "starting_structure": "a guess, made by putting other elements into another crystal's structure, and relaxing or resizing it with learned potentials"}, "ground_state": {"method": "r²SCAN", "program": "our DFT code", "energy_above_hull_meV_per_atom": 4, "magnetic_order": "none"}, "run_times": {"this_property": ["Our DFT code, r²SCAN single point with density of states, 2 runs (80 atoms, 3×3×3 k-mesh, 7×7×7 k-mesh for the density of states): 84 s to 2.0 min each on 16 vCPUs (AMD EPYC).", "Of these, the runs added for the analysis of the shells (methods run: r²SCAN) used 22 vCPU-minutes.", "Of these, the runs added for the analysis of the band edges (methods run: r²SCAN) used 33 vCPU-minutes.", "A calculation may also rest on runs that weren't added for it."]}}